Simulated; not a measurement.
{"formula": "Cs2ZrP2", "space_group": "Ibam", "property": "Bader charges", "method": {"name": "r²SCAN+rVV10, with Bader's analysis of the density", "program": "our DFT code", "known_error": "In our tests on over 100 crystals, our DFT code's and VASP's mean charges of an element differed by 0.01 e in the median, and by about 0.3 e at most, in perchlorates, where our DFT code's match a calculation with all the electrons."}, "notes": ["A Bader charge is not an oxidation state: in a salt it's usually smaller, and in an alloy it also counts how the atoms share the space.", "Our own script averages the atoms' charges, and gives any maximum of the density on a bond between two like atoms of a non-metal or metalloid to those atoms."], "caution": "The crystal's structure or ground state is in some doubt; see the notes after the results.", "structure": {"cell": {"a": 7.713, "b": 14.147, "c": 6.825}, "sites": [["Cs", "8j", 0.1361, 0.3449, 0], ["Zr", "4a", 0, 0, 0.25], ["P", "8j", 0.1734, 0.0931, 0]], "relaxed_in": "r²SCAN+rVV10", "starting_structure": "a guess, made by putting other elements into another crystal's structure, and relaxing or resizing it with learned potentials"}, "values": {"mean_charges_e": {"Cs": 0.74, "Zr": 1.78, "P": -1.64}, "mean_basin_volumes_Å3": {"Cs": 41.2, "Zr": 16.0, "P": 43.6}}, "ground_state": {"method": "r²SCAN+rVV10", "program": "our DFT code", "energy_above_hull_meV_per_atom": 15, "magnetic_order": "none"}, "notes_on_the_results": {"notes": ["The remaining notes are on the crystal's structure and ground state.", "At its size, the gap in r²SCAN+rVV10 is typically 20 to 40% too narrow, by our tests, and can be under half the real one."]}, "run_times": {"this_property": ["Our DFT code, r²SCAN+rVV10 single point with Bader charges (10 atoms, 120 k-points): 60 s on 4 vCPUs (Intel Xeon)."]}}